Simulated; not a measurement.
{"material": "P-4m2 AlGaAs₂(112) [zincblende (110)] on F-43m GaN(110)", "family": "junctions of semiconductors and insulators", "design": {"substrate": "GaN F-43m", "film": "AlGaAs2", "fit": 1}, "method": "One abrupt interface between two stoichiometric slabs in vacuum, at 0 K, with the film strained to the substrate. Indices are on the axes of each space group's standard setting. Each crystal was relaxed beforehand in r²SCAN+rVV10 in VASP. The learned potential PET-MAD ranked its faces and endings, and with D3 chose the arrangement, and but for magnetic metals and some other magnets set the film's thinning and inner displacements and each slab's far face, which DFT holds as they are. r²SCAN+rVV10 in our DFT code (PAW, 480 eV, dipole correction) relaxed up to 6 Å on each side of the interface, and the same atoms of each slab alone, for up to three pairs of endings. The values are those of the pair with the highest work of separation less the cost of its two cuts, which is the potential's less what the bare slabs gain in DFT. Band edges are those of the unstrained bulk crystals in HSE06, plus any spin–orbit shift from r²SCAN in VASP, lined up by the atoms' potentials in each slab's middle, and followed to the interface along any field there.", "check_against_measurements": {"summary": "The valence offsets were compared with published measurements on 103 pairs, whatever face was measured, and the conduction offsets on 40, many of them derived from measured gaps. They were 0.91 and 0.93 eV off (root mean square). Half of the valence offsets were within 0.38 eV, but 19 missed by over 1 eV, and the worst by 3.9 eV. Sorted afterwards, those with a face that is said to be made neutral by a partly filled plane, or with a warning of a field, did no better than predicting no change, and those with a gap of over 6 eV were about 1.2 eV off. The work and the dipole are unchecked. About a fifth of the library was added after this comparison: most of its magnets, ordered alloys and semimetals, every crystal of over 24 atoms, and those with Pr, Nd or a noble gas.", "properties": {"valence offset": {"bar": "missed, with a mean error in a change of 0.92 eV, against a bar of 0.35 and 1.76 for predicting no change", "least_change_taken_as_resolved": "0.95 eV"}, "conduction offset": {"bar": "missed, with a mean error in a change of 0.70 eV, against a bar of 0.35 and 1.42 for predicting no change", "least_change_taken_as_resolved": "0.95 eV"}}}, "known_limit": "Our DFT code often warns that a k-mesh, which is shifted off Γ, lacks the crystal's symmetry. For 107 bulk crystals with that warning, the HSE06 gaps were within 0.1 eV of VASP's. Its effect on the slabs is untested.", "warnings": ["AlGaAs₂ is a small ordered cell, which stands for a crystal whose mixed atoms are usually disordered. Its gap and band edges may differ from a random one's by a few tenths of an eV.", "Nothing tests how far the two crystals would react in time, or whether this interface could be grown. Other faces, endings or oxygen contents can give very different values."], "substrate": {"formula": "GaN", "space_group": "F-43m", "lattice_lengths_A": [4.497, 4.497, 4.497], "face": "(110)", "cells_in_the_ending": 1, "outer_planes_before_relaxing": "GaN, GaN at 1.6 Å", "on_the_relaxed_bare_face": "each element's outermost atom lies at a depth of 0.0 Å for N and 0.2 Å for Ga", "hse06_gap_eV": 3.0, "r2scan_rvv10_gap_without_spin_orbit_coupling_eV": 2.14, "spin_orbit_coupling_included": true, "bare_ionisation_energy_eV": 6.66, "bare_electron_affinity_eV": 3.66}, "film": {"formula": "AlGaAs2", "space_group": "P-4m2", "lattice_lengths_A": [3.996, 3.996, 5.672], "face": "(112)", "cells_in_the_ending": 1, "outer_planes_before_relaxing": "AlGaAs₂, AlGaAs₂ at 2.0 Å", "on_the_relaxed_bare_face": "each element's outermost atom lies at a depth of 0.0 Å for As, 0.7 Å for Al and 0.7 Å for Ga", "note": "The lattice lengths are the unstrained crystal's, and the bare levels the strained film's.", "hse06_gap_eV": 1.75, "r2scan_rvv10_gap_without_spin_orbit_coupling_eV": 1.46, "spin_orbit_coupling_included": true, "bare_ionisation_energy_eV": 5.36, "bare_electron_affinity_eV": 3.61}, "fit": "1 cell of AlGaAs₂(112) on 3 of GaN(110), with [1-10] along [1-1-2], in 42.9 Å² and 116 atoms; the film is strained by −2.5% and −2.7% in the plane and +1.7% along its normal", "values": {"valence_offset_eV": 1.53, "conduction_offset_eV": 0.28, "work_of_separation_J_per_m2": 1.65, "shortest_distance_across_A": 1.86, "interface_dipole_eV": 0.23, "alignment": "staggered (type II), with the lower conduction edge in GaN and the higher valence edge in AlGaAs₂"}, "standard_errors": {}, "definitions": {"valence_offset_eV": "The film's valence edge less the substrate's.", "conduction_offset_eV": "The film's conduction edge less the substrate's.", "work_of_separation_J_per_m2": "The energy to part the interface into two relaxed slabs, with the film still strained.", "shortest_distance_across_A": "The shortest distance between an atom of the substrate and one of the film.", "interface_dipole_eV": "How far joining raises the film's levels against the substrate's, from where a common vacuum level puts them."}, "search": ["the learned potential PET-MAD, with D3's dispersion, relaxed 32 placings, and has a work of separation of 1.58 J/m² for this one", "GaN ends, before relaxing and in one cell of its face, in GaN, GaN at 1.6 Å", "AlGaAs₂ ends, before relaxing and in one cell of its face, in AlGaAs₂, AlGaAs₂ at 2.0 Å", "AlGaAs₂'s indices are on its ordered cell's axes, and its (112) is the (110) face of its parent zincblende"], "other_endings": [], "bonding": "shortest distance across 1.86 Å (Al–N, the film's atom first); contacts within 1.17 times their covalent radii and 0.7 Å of both atoms' shortest: Al–N 2.3 per nm² at 1.86 Å, As–N 2.3 per nm² at 1.97 Å, Ga–N 2.3 per nm² at 2.07 Å, As–Ga 2.3 per nm² at 2.37 Å, Ga–Ga 2.3 per nm² at 2.48 Å", "structure": {"cell_A": [[3.18, 4.497, 0.0], [-6.359, 4.497, 0.0], [0.0, 0.0, 53.76]], "symbols": "Ga N Ga N Ga N Ga N Ga N Ga N Ga N Ga N Ga N Ga N Ga N Ga N Ga N Ga N Ga N Ga N Ga N Ga N Ga N Ga N Ga N Ga N Ga N Ga N Ga N Ga N Ga N Ga N Ga N Ga N Ga N Ga N Ga N Ga N Ga N Ga N As Ga Al As As Ga Al As As Ga Al As As Ga Al As As Ga Al As As Ga Al As As Ga Al As As Ga Al As As Ga Al As As Ga Al As As Ga Al As", "substrate_atoms": 72, "positions_from_the_learned_potential_A": [[-1.59, 6.96, 7.2], [-3.18, 3.36, 6.98], [-3.18, 4.51, 8.53], [-1.59, 5.61, 8.57], [-1.59, 6.75, 10.19], [-3.18, 7.88, 10.16], [-3.18, 4.5, 11.75], [-1.59, 5.62, 11.75], [-1.59, 6.74, 13.34], [-3.18, 7.87, 13.34], [-0.0, 4.5, 14.93], [-1.59, 5.62, 14.93], [-1.59, 6.74, 16.52], [-3.18, 3.37, 16.52], [-3.18, 4.5, 18.11], [-1.59, 5.62, 18.11], [-1.59, 6.74, 19.7], [-3.18, 7.87, 19.71], [-3.19, 4.49, 21.26], [-1.6, 5.61, 21.3], [-1.61, 6.7, 22.91], [-3.16, 7.92, 22.92], [-3.2, 4.44, 24.44], [-1.57, 5.44, 24.43], [1.59, 2.47, 7.2], [-3.18, 7.86, 6.98], [0.0, 0.02, 8.53], [-4.77, 5.61, 8.57], [1.59, 2.26, 10.19], [0.0, 3.38, 10.16], [0.0, 0.0, 11.75], [-4.77, 5.62, 11.75], [1.59, 2.25, 13.34], [0.0, 3.37, 13.34], [-3.18, 4.5, 14.93], [-4.77, 5.62, 14.93], [1.59, 2.25, 16.52], [-3.18, 7.87, 16.52], [0.0, 0.0, 18.11], [-4.77, 5.62, 18.11], [1.59, 2.26, 19.69], [-0.0, 3.37, 19.69], [-6.35, 4.51, 21.28], [-4.76, 5.63, 21.29], [-4.73, 6.77, 22.86], [0.01, 3.33, 22.8], [0.06, 0.15, 24.46], [-4.7, 5.72, 24.51], [-1.59, 2.47, 7.2], [0.0, 3.36, 6.98], [0.0, 4.51, 8.53], [1.59, 5.61, 8.57], [-1.59, 2.26, 10.19], [-3.18, 3.38, 10.16], [-0.0, 4.5, 11.75], [-1.59, 1.12, 11.75], [-1.59, 2.25, 13.34], [-3.18, 3.37, 13.34], [-3.18, 8.99, 14.93], [1.59, 5.62, 14.93], [-1.59, 2.25, 16.52], [-0.0, 3.37, 16.52], [-0.0, 4.5, 18.11], [-1.59, 1.12, 18.11], [-1.59, 2.25, 19.68], [-3.18, 3.36, 19.7], [-0.01, 4.5, 21.26], [1.59, 5.61, 21.27], [-1.61, 2.27, 22.81], [-3.23, 3.35, 22.85], [0.07, 4.31, 24.47], [-1.65, 1.18, 24.42], [0.87, 5.94, 46.78], [-1.4, 6.06, 46.06], [1.77, 3.83, 46.09], [-2.31, 8.15, 46.77], [0.76, 2.38, 44.46], [-1.66, 2.33, 44.57], [-4.85, 4.58, 44.59], [-2.44, 4.62, 44.44], [-2.4, 8.01, 42.48], [1.54, 3.48, 42.43], [-1.65, 5.72, 42.42], [0.76, 5.77, 42.47], [-2.42, 4.61, 40.41], [-4.83, 4.59, 40.42], [-1.65, 2.33, 40.41], [0.75, 2.38, 40.42], [0.76, 5.73, 38.37], [-1.65, 5.72, 38.38], [1.52, 3.46, 38.37], [-2.43, 8.0, 38.38], [0.75, 2.37, 36.34], [-1.66, 2.35, 36.34], [-4.84, 4.58, 36.34], [-2.44, 4.64, 36.35], [-2.43, 7.99, 34.3], [1.52, 3.48, 34.31], [-1.67, 5.71, 34.3], [0.73, 5.76, 34.31], [-2.44, 4.62, 32.26], [-4.85, 4.61, 32.27], [-1.67, 2.34, 32.27], [0.73, 2.4, 32.27], [0.7, 5.75, 30.22], [-1.7, 5.7, 30.21], [1.54, 3.5, 30.24], [-2.42, 7.98, 30.29], [0.73, 2.34, 28.29], [-1.61, 2.44, 28.27], [-4.86, 4.6, 28.29], [-2.4, 4.73, 28.08], [-2.85, 7.97, 26.52], [1.26, 2.68, 25.91], [-1.43, 6.12, 26.14], [-2.25, 2.34, 25.86]], "relaxed_positions_A": [[-1.59, 6.96, 7.2], [-3.18, 3.36, 6.98], [-3.18, 4.51, 8.53], [-1.59, 5.61, 8.57], [-1.59, 6.75, 10.19], [-3.18, 7.88, 10.16], [-3.18, 4.5, 11.75], [-1.59, 5.62, 11.75], [-1.59, 6.74, 13.34], [-3.18, 7.87, 13.34], [0.0, 4.5, 14.93], [-1.59, 5.62, 14.93], [-1.59, 6.74, 16.52], [-3.18, 3.37, 16.52], [-3.18, 4.5, 18.11], [-1.59, 5.62, 18.11], [-1.59, 6.74, 19.71], [-3.18, 7.88, 19.71], [-3.19, 4.49, 21.27], [-1.61, 5.62, 21.3], [-1.61, 6.7, 22.93], [-3.15, 7.92, 22.92], [-3.19, 4.43, 24.45], [-1.56, 5.44, 24.45], [1.59, 2.47, 7.2], [-3.18, 7.86, 6.98], [0.0, 0.02, 8.53], [-4.77, 5.61, 8.57], [1.59, 2.26, 10.19], [0.0, 3.38, 10.16], [0.0, 0.0, 11.75], [-4.77, 5.62, 11.75], [1.59, 2.25, 13.34], [0.0, 3.37, 13.34], [-3.18, 4.5, 14.93], [-4.77, 5.62, 14.93], [1.59, 2.25, 16.52], [-3.18, 7.87, 16.52], [0.0, 0.0, 18.11], [-4.77, 5.62, 18.11], [1.59, 2.26, 19.69], [-0.0, 3.37, 19.68], [-6.34, 4.51, 21.29], [-4.75, 5.63, 21.29], [-4.72, 6.77, 22.86], [0.01, 3.33, 22.79], [0.06, 0.15, 24.48], [-4.69, 5.72, 24.52], [-1.59, 2.47, 7.2], [0.0, 3.36, 6.98], [0.0, 4.51, 8.53], [1.59, 5.61, 8.57], [-1.59, 2.26, 10.19], [-3.18, 3.38, 10.16], [0.0, 4.5, 11.75], [-1.59, 1.12, 11.75], [-1.59, 2.25, 13.34], [-3.18, 3.37, 13.34], [-3.18, 8.99, 14.93], [1.59, 5.62, 14.93], [-1.59, 2.25, 16.52], [0.0, 3.37, 16.52], [0.0, 4.5, 18.11], [-1.59, 1.12, 18.11], [-1.59, 2.25, 19.69], [-3.18, 3.36, 19.7], [-0.01, 4.5, 21.27], [1.59, 5.61, 21.27], [-1.61, 2.26, 22.82], [-3.22, 3.35, 22.85], [0.08, 4.3, 24.47], [-1.65, 1.17, 24.43], [0.87, 5.92, 46.82], [-1.4, 6.05, 46.1], [1.76, 3.82, 46.12], [-2.31, 8.14, 46.81], [0.75, 2.36, 44.49], [-1.66, 2.32, 44.61], [-4.86, 4.57, 44.63], [-2.44, 4.61, 44.48], [-2.41, 8.0, 42.51], [1.54, 3.47, 42.46], [-1.66, 5.71, 42.46], [0.75, 5.75, 42.5], [-2.42, 4.59, 40.45], [-4.83, 4.58, 40.45], [-1.66, 2.31, 40.45], [0.75, 2.36, 40.45], [0.75, 5.72, 38.41], [-1.66, 5.71, 38.42], [1.52, 3.44, 38.41], [-2.44, 7.99, 38.42], [0.75, 2.35, 36.37], [-1.66, 2.34, 36.38], [-4.85, 4.57, 36.38], [-2.44, 4.62, 36.38], [-2.44, 7.98, 34.34], [1.51, 3.47, 34.35], [-1.67, 5.7, 34.34], [0.73, 5.75, 34.35], [-2.44, 4.61, 32.3], [-4.85, 4.6, 32.31], [-1.68, 2.33, 32.3], [0.72, 2.38, 32.31], [0.7, 5.75, 30.24], [-1.71, 5.67, 30.25], [1.54, 3.49, 30.27], [-2.42, 7.96, 30.33], [0.72, 2.33, 28.29], [-1.62, 2.44, 28.29], [-4.87, 4.59, 28.32], [-2.41, 4.72, 28.1], [-2.85, 7.97, 26.52], [1.25, 2.68, 25.93], [-1.43, 6.11, 26.17], [-2.26, 2.34, 25.88]], "largest_force_eV_per_A": 0.046}, "run_times": ["structure search with the learned potential PET-MAD and D3 (116 atoms): 349 s on 16 vCPUs (AMD EPYC).", "r²SCAN+rVV10 potentials and edges of a bulk crystal in our DFT code, 2 runs (2 to 4 atoms): 6 to 7 s each on 16 vCPUs (AMD EPYC, Intel Xeon).", "HSE06 band edges of a bulk crystal in our DFT code, 2 runs (2 to 4 atoms): 4 to 9 s each on 16 vCPUs (AMD EPYC).", "r²SCAN+rVV10 relaxation of a slab in our DFT code, 3 runs (44 to 116 atoms): 39 to 320 s each on 16 vCPUs (AMD EPYC, Intel Xeon).", "r²SCAN+rVV10 single point of a slab in our DFT code, 3 runs (44 to 116 atoms): 40 to 178 s each on 16 vCPUs (AMD EPYC)."]}